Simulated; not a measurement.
{"formula": "InNb6S8", "space_group": "P-3", "property": "plasma frequency and Fermi velocity", "method": {"name": "r²SCAN", "program": "The DFT code and BoltzTraP2 26.3.1", "known_error": "In our tests on 28 metals, its plasma frequencies missed the measured ones by 13% in the median and were mostly too high, most of all in the magnets Fe and FeSn, at 1.7 and 2.6 times the measured."}, "notes": ["BoltzTraP2 interpolated the bands from 1058 irreducible k-points. The sums over the Fermi surface are at 300 K, without spin–orbit coupling. The plasma frequency is Drude's, unscreened. All electrons are taken to have one mean free path λ, which isn't calculated. Correlations that make electrons heavier are left out."], "caution": "Some of these results are doubtful; see the notes after them.", "structure": {"cell": {"a": 9.716, "c": 3.366}, "sites": [["In", "1a", 0, 0, 0], ["Nb", "6g", 0.1093, 0.4857, 0.2493], ["S", "2d", "1/3", "2/3", 0.7495], ["S", "6g", 0.0587, 0.713, 0.2515]], "relaxed_in": "r²SCAN", "starting_structure": "a guess, made by putting other elements into another crystal's structure, and relaxing or resizing it with learned potentials"}, "values": {"plasma_frequency_eV": 2.6, "rms_fermi_velocity_1e5_m_per_s": 5.04, "resistivity_times_mean_free_path_1e-16_ohm_m2": 38.7, "lowest_plasma_frequency_eV": 0.56, "highest_plasma_frequency_eV": 4.43, "resistivity_times_mean_free_path_along_best_axis_1e-16_ohm_m2": 13.4, "resistivity_times_mean_free_path_along_worst_axis_1e-16_ohm_m2": 673}, "ground_state": {"method": "r²SCAN", "program": "dft", "energy_above_hull_meV_per_atom": 0, "magnetic_order": "none"}, "notes_on_the_results": {"notes": ["The plasma frequency is 0.56 eV in the ab plane and 4.43 along c, with a root mean square of 2.60. On their own k-mesh, these sums have 0.19 states per eV and atom at the Fermi level.", "The resistivity times λ is 673 × 10⁻¹⁶ Ω m² in the ab plane and 13.4 along c, with a harmonic mean of 38.7.", "Its free electrons move almost only along one direction. Such a metal often opens a gap by a Peierls distortion, which needs a larger cell or less symmetry than the relaxation allows.", "The remaining notes are on the crystal's structure and ground state.", "The crystal's relaxation began in space group P3 with 15 atoms in the primitive cell, and ended within 0.03 Å of the higher symmetry of space group P-3."]}, "run_times": {"this_property": ["r²SCAN single point with band energies, 7 runs (15 atoms, 192 k-points): from 17 s (bands at 64 k-points) to 66 s (bands at 1,058 k-points) on 16 vCPUs (AMD EPYC), summing to 4.1 min.", "BoltzTraP2, band interpolation and Boltzmann transport, 4 runs (15 atoms, 5 bands): from 5 s (64 irreducible k-points) to 8 s (1,058 irreducible k-points) on 4 vCPUs (AMD EPYC), summing to 25 s.", "Together these used 68 vCPU-minutes."]}}